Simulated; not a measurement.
{"material": "P6₃/mmc Na₃Sb(10-11) on P-3m1 SrMg₂As₂(10-11)", "family": "junctions of semiconductors and insulators", "design": {"substrate": "SrMg2As2", "film": "Na3Sb", "fit": 1}, "method": "One abrupt interface between two stoichiometric slabs in vacuum, at 0 K, with the film strained to the substrate. Indices are on the axes of each space group's standard setting. Each crystal was relaxed beforehand in r²SCAN+rVV10 in VASP. The learned potential PET-MAD ranked its faces and endings, and with D3 chose the arrangement, and but for magnetic metals and some other magnets set the film's thinning and inner displacements and each slab's far face, which DFT holds as they are. r²SCAN+rVV10 in our DFT code (PAW, 480 eV, dipole correction) relaxed up to 6 Å on each side of the interface, and the same atoms of each slab alone, for up to three pairs of endings. The values are those of the pair with the highest work of separation less the cost of its two cuts, which is the potential's less what the bare slabs gain in DFT. Band edges are those of the unstrained bulk crystals in HSE06, plus any spin–orbit shift from r²SCAN in VASP, lined up by the atoms' potentials in each slab's middle, and followed to the interface along any field there.", "check_against_measurements": {"summary": "The valence offsets were compared with published measurements on 103 pairs, whatever face was measured, and the conduction offsets on 40, many of them derived from measured gaps. They were 0.91 and 0.93 eV off (root mean square). Half of the valence offsets were within 0.38 eV, but 19 missed by over 1 eV, and the worst by 3.9 eV. Sorted afterwards, those with a face that is said to be made neutral by a partly filled plane, or with a warning of a field, did no better than predicting no change, and those with a gap of over 6 eV were about 1.2 eV off. The work and the dipole are unchecked. About a fifth of the library was added after this comparison: most of its magnets, ordered alloys and semimetals, every crystal of over 24 atoms, and those with Pr, Nd or a noble gas.", "properties": {"valence offset": {"bar": "missed, with a mean error in a change of 0.92 eV, against a bar of 0.35 and 1.76 for predicting no change", "least_change_taken_as_resolved": "0.95 eV"}, "conduction offset": {"bar": "missed, with a mean error in a change of 0.70 eV, against a bar of 0.35 and 1.42 for predicting no change", "least_change_taken_as_resolved": "0.95 eV"}}}, "warnings": ["Nothing tests how far the two crystals would react in time, or whether this interface could be grown. Other faces, endings or oxygen contents can give very different values."], "substrate": {"formula": "SrMg2As2", "space_group": "P-3m1", "lattice_lengths_A": [4.402, 4.402, 7.389], "face": "(10-11)", "cells_in_the_ending": 1, "outer_planes_before_relaxing": "Mg, SrAs at 0.9 Å, As at 1.2 Å, Mg at 2.0 Å", "on_the_relaxed_bare_face": "each element's outermost atom lies at a depth of 0.0 Å for Mg, 0.4 Å for As and 0.7 Å for Sr", "hse06_gap_eV": 1.86, "r2scan_rvv10_gap_without_spin_orbit_coupling_eV": 1.7, "spin_orbit_coupling_included": true, "bare_ionisation_energy_eV": 4.01, "bare_electron_affinity_eV": 2.16}, "film": {"formula": "Na3Sb", "space_group": "P6_3/mmc", "lattice_lengths_A": [5.298, 5.298, 9.427], "face": "(10-11)", "cells_in_the_ending": 1, "outer_planes_before_relaxing": "Na, Na₂ at 0.7 Å, Sb at 1.4 Å, Sb at 2.1 Å", "on_the_relaxed_bare_face": "each element's outermost atom lies at a depth of 0.0 Å for Na and 1.1 Å for Sb", "note": "The lattice lengths are the unstrained crystal's, and the bare levels the strained film's.", "hse06_gap_eV": 0.89, "r2scan_rvv10_gap_without_spin_orbit_coupling_eV": 0.99, "spin_orbit_coupling_included": true, "bare_ionisation_energy_eV": 3.01, "bare_electron_affinity_eV": 2.13}, "fit": "2 cells of Na₃Sb(10-11) on 3 of SrMg₂As₂(10-11), with [1-210] along [1-10-1], in 109.8 Å² and 186 atoms; the film is strained by +0.9% and −2.0% in the plane and +0.5% along its normal", "values": {"valence_offset_eV": 0.33, "conduction_offset_eV": -0.64, "work_of_separation_J_per_m2": 0.71, "shortest_distance_across_A": 2.8, "interface_dipole_eV": -0.67, "alignment": "straddling (type I), with the lower conduction edge in Na₃Sb and the higher valence edge in Na₃Sb"}, "standard_errors": {}, "definitions": {"valence_offset_eV": "The film's valence edge less the substrate's.", "conduction_offset_eV": "The film's conduction edge less the substrate's.", "work_of_separation_J_per_m2": "The energy to part the interface into two relaxed slabs, with the film still strained.", "shortest_distance_across_A": "The shortest distance between an atom of the substrate and one of the film.", "interface_dipole_eV": "How far joining raises the film's levels against the substrate's, from where a common vacuum level puts them."}, "search": ["the learned potential PET-MAD, with D3's dispersion, relaxed 32 placings of 2 pairs of endings, and has a work of separation of 0.77 J/m² for this one", "SrMg₂As₂ ends, before relaxing and in one cell of its face, in Mg, SrAs at 0.9 Å, As at 1.2 Å, Mg at 2.0 Å", "Na₃Sb ends, before relaxing and in one cell of its face, in Na, Na₂ at 0.7 Å, Sb at 1.4 Å, Sb at 2.1 Å"], "other_endings": ["in the same DFT with Na₃Sb ending in Na, Na₂ at 1.4 Å, Sb at 2.1 Å, Sb at 2.7 Å, which ranks 0.03 J/m² behind: valence offset +0.42 eV, conduction offset −0.55 eV, dipole −0.67 eV and work of separation 0.71 J/m², with a bare ionisation energy of 2.93 eV for Na₃Sb and Na–As nearest across (its joined cell's furthest atom, of Na, moved 3.59 Å; less sure, for a rearranged joined cell and a rearranged bare slab)"], "bonding": "shortest distance across 2.80 Å (Na–As, the film's atom first); contacts within 1.17 times their covalent radii and 0.7 Å of both atoms' shortest: Na–As 5.5 per nm² at 2.80–3.06 Å, Sb–Mg 1.8 per nm² at 2.84–3.14 Å, Na–Mg 4.6 per nm² at 3.22–3.49 Å, Sb–Sr 0.9 per nm² at 3.72 Å", "structure": {"cell_A": [[-6.603, -8.314, 0.0], [6.603, -8.314, 0.0], [0.0, 0.0, 57.6]], "symbols": "Mg As Sr As Mg Mg As Sr As Mg Mg As Sr As Mg Mg As Sr As Mg Mg As Sr As Mg Mg As Sr As Mg Mg As Sr As Mg Mg As Sr As Mg Mg As Sr As Mg Mg As Sr As Mg Mg As Sr As Mg Mg As Sr As Mg Mg As Sr As Mg Mg As Sr As Mg Mg As Sr As Mg Mg As Sr As Mg Mg As Sr As Mg Mg As Sr As Mg Na Na Na Sb Sb Na Na Na Na Na Na Sb Sb Na Na Na Na Na Na Sb Sb Na Na Na Na Na Na Sb Sb Na Na Na Na Na Na Sb Sb Na Na Na Na Na Na Sb Sb Na Na Na Na Na Na Sb Sb Na Na Na Na Na Na Sb Sb Na Na Na Na Na Na Sb Sb Na Na Na Na Na Na Sb Sb Na Na Na Na Na Na Sb Sb Na Na Na Na Na Na Sb Sb Na Na Na", "substrate_atoms": 90, "positions_from_the_learned_potential_A": [[-0.0, -4.02, 6.98], [4.4, -11.03, 7.39], [-0.0, -0.38, 7.66], [-0.0, -6.45, 7.89], [-2.2, -5.21, 8.73], [4.4, -10.62, 10.04], [-0.0, -0.98, 10.78], [-0.0, -6.99, 11.06], [-2.2, -4.69, 11.33], [0.0, -3.39, 12.05], [-0.0, -0.53, 13.44], [0.0, -7.55, 14.19], [-2.2, -5.24, 14.44], [-0.0, -2.94, 14.68], [4.4, -9.95, 15.44], [-0.0, -7.1, 16.82], [-2.2, -5.8, 17.58], [-0.0, -3.5, 17.82], [4.4, -9.5, 18.06], [-2.2, -8.21, 18.82], [-2.2, -5.35, 20.21], [-0.01, -4.06, 20.95], [4.4, -10.07, 21.22], [-2.23, -7.76, 21.46], [-0.01, -6.48, 22.14], [-0.13, -3.55, 23.55], [4.39, -10.62, 24.5], [-2.29, -8.26, 24.51], [-0.05, -6.07, 24.72], [-2.23, -4.75, 25.74], [-2.2, -12.34, 6.98], [-4.4, -11.03, 7.39], [-2.2, -8.7, 7.66], [4.4, -6.45, 7.89], [2.2, -5.21, 8.73], [-4.4, -10.62, 10.04], [-2.2, -9.3, 10.78], [4.4, -6.99, 11.06], [2.2, -4.69, 11.33], [-2.2, -11.7, 12.05], [-2.2, -8.85, 13.44], [4.4, -7.55, 14.19], [2.2, -5.24, 14.44], [-2.2, -11.25, 14.68], [-4.4, -9.95, 15.44], [4.4, -7.1, 16.82], [2.2, -5.8, 17.58], [-2.2, -11.81, 17.82], [-4.4, -9.5, 18.06], [2.2, -8.21, 18.82], [2.2, -5.35, 20.21], [-2.18, -12.38, 20.93], [-4.41, -10.07, 21.17], [2.21, -7.76, 21.46], [4.44, -6.48, 22.15], [-2.1, -11.85, 23.49], [-4.35, -10.69, 24.26], [2.25, -8.38, 24.55], [4.44, -6.04, 24.76], [2.17, -4.87, 24.82], [2.2, -12.34, 6.98], [-0.0, -11.03, 7.39], [2.2, -8.7, 7.66], [-4.4, -6.45, 7.89], [-0.0, -13.53, 8.73], [-0.0, -10.62, 10.04], [2.2, -9.3, 10.78], [-4.4, -6.99, 11.06], [-0.0, -13.0, 11.33], [2.2, -11.7, 12.05], [2.2, -8.85, 13.44], [-4.4, -7.55, 14.19], [-0.0, -13.56, 14.44], [2.2, -11.25, 14.68], [0.0, -9.95, 15.44], [-4.4, -7.1, 16.82], [0.0, -14.12, 17.58], [2.2, -11.81, 17.82], [-0.0, -9.5, 18.06], [0.0, -16.52, 18.82], [-0.0, -13.67, 20.21], [2.19, -12.35, 20.99], [0.01, -10.06, 21.19], [0.01, -16.1, 21.48], [-4.45, -6.43, 22.22], [2.19, -11.9, 23.64], [-0.03, -10.55, 24.47], [-6.48, -8.42, 24.81], [-4.48, -5.95, 24.85], [-0.11, -12.96, 25.69], [-0.06, -6.6, 50.62], [1.74, -11.29, 50.3], [-0.81, -2.71, 50.51], [2.15, -8.26, 49.54], [-2.3, -4.91, 49.06], [3.09, -5.63, 48.33], [4.23, -9.83, 48.06], [-0.07, -6.56, 47.43], [-0.03, -3.24, 46.94], [2.15, -8.22, 46.19], [3.23, -12.39, 46.21], [2.16, -4.93, 45.49], [4.38, -9.91, 44.8], [-0.02, -6.6, 44.1], [4.39, -6.6, 44.1], [-0.0, -3.29, 43.41], [3.31, -12.44, 42.72], [2.22, -4.96, 42.03], [3.32, -9.12, 42.03], [-1.07, -5.81, 41.34], [4.45, -6.64, 40.65], [0.05, -3.33, 39.96], [1.16, -7.49, 39.96], [-3.23, -4.17, 39.27], [3.38, -9.16, 38.58], [-1.01, -5.85, 37.89], [3.39, -5.85, 37.89], [-1.0, -2.54, 37.19], [1.22, -7.53, 36.5], [-3.18, -4.22, 35.81], [1.23, -4.22, 35.81], [3.44, -9.22, 35.12], [3.45, -5.89, 34.43], [-0.94, -2.58, 33.74], [0.16, -6.73, 33.74], [2.37, -11.74, 33.05], [1.29, -4.25, 32.36], [3.5, -9.26, 31.69], [-2.04, -5.1, 31.68], [3.5, -5.97, 30.96], [0.24, -6.78, 30.53], [2.47, -11.67, 29.68], [0.35, -3.48, 29.5], [2.42, -8.42, 28.92], [-1.99, -5.09, 28.54], [4.07, -6.36, 27.5], [4.8, -10.29, 27.5], [0.33, -6.62, 27.43], [-3.37, -10.75, 50.62], [5.04, -7.13, 50.3], [-4.11, -6.87, 50.51], [-1.15, -12.42, 49.54], [-5.61, -9.06, 49.06], [-0.21, -9.79, 48.33], [0.92, -13.99, 48.06], [-3.37, -10.72, 47.43], [-3.33, -7.4, 46.94], [-1.15, -12.38, 46.19], [6.54, -8.23, 46.21], [-1.14, -9.08, 45.49], [1.08, -14.07, 44.8], [-3.32, -10.76, 44.1], [1.09, -10.76, 44.1], [-3.3, -7.45, 43.41], [0.01, -16.59, 42.72], [-1.08, -9.12, 42.03], [0.02, -13.28, 42.03], [-4.37, -9.97, 41.34], [1.15, -10.8, 40.65], [-3.25, -7.49, 39.96], [-2.14, -11.65, 39.96], [-6.53, -8.33, 39.27], [0.08, -13.32, 38.58], [-4.31, -10.01, 37.89], [0.09, -10.01, 37.89], [-4.3, -6.69, 37.19], [-2.08, -11.68, 36.5], [-6.48, -8.37, 35.81], [-2.07, -8.37, 35.81], [0.14, -13.37, 35.12], [0.15, -10.05, 34.43], [-4.24, -6.73, 33.74], [-3.14, -10.89, 33.74], [5.67, -7.58, 33.05], [-2.01, -8.41, 32.36], [0.31, -13.49, 31.57], [-5.28, -9.26, 31.62], [0.17, -10.1, 30.92], [-3.08, -10.98, 30.28], [5.82, -7.71, 29.72], [-2.88, -7.82, 29.48], [-0.74, -12.59, 28.76], [-5.28, -9.26, 28.23], [0.62, -10.27, 27.3], [-4.79, -6.22, 27.74], [-3.09, -11.01, 26.95]], "relaxed_positions_A": [[-0.0, -4.02, 6.98], [4.4, -11.03, 7.39], [-0.0, -0.38, 7.66], [-0.0, -6.45, 7.89], [-2.2, -5.21, 8.73], [4.4, -10.62, 10.04], [-0.0, -0.98, 10.78], [-0.0, -6.99, 11.06], [-2.2, -4.69, 11.33], [0.0, -3.39, 12.05], [0.0, -0.53, 13.44], [0.0, -7.55, 14.19], [-2.2, -5.24, 14.44], [0.0, -2.94, 14.68], [4.4, -9.95, 15.44], [0.0, -7.1, 16.82], [-2.2, -5.8, 17.58], [0.0, -3.5, 17.82], [4.4, -9.5, 18.06], [-2.2, -8.21, 18.82], [-2.2, -5.35, 20.21], [-0.01, -4.06, 20.94], [4.4, -10.07, 21.24], [-2.23, -7.76, 21.45], [-0.01, -6.48, 22.14], [-0.13, -3.57, 23.56], [4.39, -10.62, 24.5], [-2.29, -8.26, 24.52], [-0.05, -6.07, 24.72], [-2.22, -4.75, 25.74], [-2.2, -12.34, 6.98], [-4.4, -11.03, 7.39], [-2.2, -8.7, 7.66], [4.4, -6.45, 7.89], [2.2, -5.21, 8.73], [-4.4, -10.62, 10.04], [-2.2, -9.3, 10.78], [4.4, -6.99, 11.06], [2.2, -4.69, 11.33], [-2.2, -11.7, 12.05], [-2.2, -8.85, 13.44], [4.4, -7.55, 14.19], [2.2, -5.24, 14.44], [-2.2, -11.25, 14.68], [-4.4, -9.95, 15.44], [4.4, -7.1, 16.82], [2.2, -5.8, 17.58], [-2.2, -11.81, 17.82], [-4.4, -9.5, 18.06], [2.2, -8.21, 18.82], [2.2, -5.35, 20.21], [-2.18, -12.38, 20.92], [-4.41, -10.08, 21.19], [2.21, -7.77, 21.45], [4.44, -6.49, 22.16], [-2.09, -11.87, 23.5], [-4.35, -10.7, 24.26], [2.25, -8.37, 24.57], [4.44, -6.04, 24.75], [2.17, -4.86, 24.83], [2.2, -12.34, 6.98], [-0.0, -11.03, 7.39], [2.2, -8.7, 7.66], [-4.4, -6.45, 7.89], [-0.0, -13.53, 8.73], [-0.0, -10.62, 10.04], [2.2, -9.3, 10.78], [-4.4, -6.99, 11.06], [-0.0, -13.0, 11.33], [2.2, -11.7, 12.05], [2.2, -8.85, 13.44], [-4.4, -7.55, 14.19], [0.0, -13.56, 14.44], [2.2, -11.25, 14.68], [0.0, -9.95, 15.44], [-4.4, -7.1, 16.82], [0.0, -14.12, 17.58], [2.2, -11.81, 17.82], [0.0, -9.5, 18.06], [0.0, -16.52, 18.82], [0.0, -13.67, 20.21], [2.2, -12.35, 20.98], [0.01, -10.06, 21.21], [0.01, -16.1, 21.47], [-4.45, -6.42, 22.23], [2.19, -11.9, 23.66], [-0.03, -10.55, 24.47], [-6.47, -8.43, 24.84], [-4.48, -5.96, 24.86], [-0.11, -12.96, 25.7], [-0.06, -6.59, 50.67], [1.75, -11.28, 50.35], [-0.81, -2.7, 50.56], [2.15, -8.25, 49.59], [-2.3, -4.9, 49.11], [3.1, -5.62, 48.38], [4.23, -9.82, 48.11], [-0.07, -6.55, 47.48], [-0.03, -3.23, 46.99], [2.15, -8.21, 46.24], [3.24, -12.38, 46.26], [2.16, -4.92, 45.54], [4.38, -9.9, 44.84], [-0.01, -6.59, 44.15], [4.39, -6.59, 44.15], [0.0, -3.28, 43.46], [3.31, -12.43, 42.77], [2.22, -4.95, 42.08], [3.33, -9.11, 42.08], [-1.07, -5.8, 41.39], [4.45, -6.63, 40.7], [0.06, -3.32, 40.01], [1.16, -7.48, 40.01], [-3.23, -4.16, 39.32], [3.38, -9.15, 38.63], [-1.01, -5.84, 37.94], [3.4, -5.84, 37.94], [-1.0, -2.53, 37.24], [1.22, -7.52, 36.55], [-3.17, -4.21, 35.86], [1.23, -4.21, 35.86], [3.44, -9.21, 35.17], [3.45, -5.88, 34.48], [-0.94, -2.57, 33.79], [0.16, -6.72, 33.79], [2.37, -11.73, 33.1], [1.29, -4.24, 32.41], [3.5, -9.25, 31.72], [-2.05, -5.09, 31.71], [3.5, -5.96, 31.0], [0.25, -6.76, 30.56], [2.44, -11.68, 29.69], [0.34, -3.46, 29.56], [2.42, -8.43, 28.93], [-1.98, -5.07, 28.55], [4.05, -6.35, 27.51], [4.81, -10.28, 27.51], [0.35, -6.6, 27.45], [-3.36, -10.74, 50.67], [5.05, -7.12, 50.35], [-4.11, -6.86, 50.56], [-1.15, -12.41, 49.59], [-5.6, -9.05, 49.11], [-0.21, -9.78, 48.38], [0.93, -13.98, 48.11], [-3.37, -10.71, 47.48], [-3.33, -7.39, 46.99], [-1.15, -12.37, 46.24], [6.54, -8.22, 46.26], [-1.14, -9.07, 45.54], [1.08, -14.06, 44.84], [-3.31, -10.75, 44.15], [1.09, -10.75, 44.15], [-3.3, -7.44, 43.46], [0.01, -16.58, 42.77], [-1.08, -9.11, 42.08], [0.02, -13.27, 42.08], [-4.37, -9.96, 41.39], [1.15, -10.79, 40.7], [-3.24, -7.48, 40.01], [-2.14, -11.64, 40.01], [-6.53, -8.32, 39.32], [0.08, -13.31, 38.63], [-4.31, -10.0, 37.94], [0.09, -10.0, 37.94], [-4.3, -6.68, 37.24], [-2.08, -11.67, 36.55], [-6.48, -8.36, 35.86], [-2.07, -8.36, 35.86], [0.14, -13.36, 35.17], [0.15, -10.04, 34.48], [-4.24, -6.72, 33.79], [-3.14, -10.88, 33.79], [5.67, -7.57, 33.1], [-2.01, -8.4, 32.41], [0.29, -13.46, 31.61], [-5.27, -9.24, 31.67], [0.18, -10.08, 30.96], [-3.07, -10.98, 30.32], [5.81, -7.7, 29.75], [-2.87, -7.81, 29.52], [-0.72, -12.6, 28.75], [-5.28, -9.24, 28.27], [0.58, -10.23, 27.32], [-4.8, -6.22, 27.76], [-3.1, -10.99, 26.97]], "largest_force_eV_per_A": 0.038}, "run_times": ["structure search with the learned potential PET-MAD and D3 (186 atoms): 243 s on 16 vCPUs (AMD EPYC).", "r²SCAN+rVV10 potentials and edges of a bulk crystal in our DFT code, 2 runs (5 to 8 atoms): 5 to 9 s each on 16 vCPUs (AMD EPYC).", "HSE06 band edges of a bulk crystal in our DFT code, 2 runs (5 to 8 atoms): 10 to 12 s each on 16 vCPUs (AMD EPYC).", "r²SCAN+rVV10 relaxation of a slab in our DFT code, 5 runs (90 to 186 atoms): 78 to 851 s each on 16 vCPUs (Intel Xeon).", "r²SCAN+rVV10 single point of a slab in our DFT code, 5 runs (90 to 186 atoms): 48 to 383 s each on 16 vCPUs (Intel Xeon)."]}